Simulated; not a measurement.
{"title": "Electromigration barriers: the Ni interstitial in Ni3Si", "crystal": {"formula": "Ni3Si", "structure": "L12", "space group": "Pm-3m (221)", "r²SCAN conventional cell's edges in Å, and its angles": [3.464, 3.464, 3.464, 90.0, 90.0, 90.0]}, "method": "Plane-wave PAW DFT in our DFT code, in a periodic cell of 128 sites, at the perfect crystal's lattice at 0 K, with no spin–orbit coupling or zero-point energy. The learned potential PET-MAD proposed the starting structures, and gives none of the values. Structures and vibrations are r²SCAN's, without spin, with 0.25 eV of Gaussian smearing and k-points about 0.26 Å⁻¹ apart. Energies are single points on an interpolated mesh that is three times as fine, extrapolated from 0.15 eV of smearing to none, each with a search for lower electronic and magnetic states at 0.32 Å⁻¹. PBEsol and RPBE take those structures, scaled to their own volumes of the crystal. The smooth cutoff's middle is 480 eV in r²SCAN and 360 eV in the others. Each energy is corrected to zero pressure, by r²SCAN's stress and bulk modulus.", "lab_check": "This method missed its lab check. The main method differed from the measured values of 12 energies of vacancies' formation and migration by 12% on average; 5 elements' activation energies of self-diffusion by 3% on average; 5 elements' diffusion coefficients at high temperatures by a factor of 6.9 on average (all too low); 7 tracers' activation energies in compounds by 27% on average (5 too high); and 4 tracers' diffusion coefficients in compounds by a factor of 110 on average (all too low). Those are in Al, Co, Cu, Mo, MoSi2, Ni2Si, Ni3Al, NiAl, TiAl and W, and we found no firm value for Ru, Rh or Ir. Only the compounds' tracers were outside our limits. Compounds were taken as exactly stoichiometric, though a slight excess of one element can move their energies by more than these misses.", "our_tests": "In r²SCAN, in five or six crystals of high symmetry, cells of over twice the size moved 24 single defects' formation energies by 2% on average (0.13 eV at most), and 10 vacancies' barriers by 2% (0.08 eV). One of those cells' 9 searches for an interstitial missed its lowest form, by 0.2 eV. Denser k-points moved such energies by under 1% on average, and prefactors by up to threefold. A second search, on another potential, repeated 20 of 20 defects' barriers, and VASP's single points differed on 13 by under 1% on average (0.04 eV at most). A search can still miss a lower form or route. ", "about": "As this defect travels it carries 1 Ni atom with it. A migration barrier is the highest saddle of the lowest route found on which the defect advances without end, over the lowest form that has the same atoms, which needn't lie on that route. How much it carries depends on its number too, so the activation energy adds its formation energy, with atoms taken from or given to the bulk. That is an effective energy at 300 °C, with the chemical potentials that the bulk's single defects set at the exact composition. Rates are from classical harmonic transition-state theory, with the forms in equilibrium with each other, and are poor for barriers under about 0.15 eV. All methods use r²SCAN's vibrations of all the free atoms, in which any mode under 1.0 THz counts as that, but for a saddle's unstable one. Diffusion is that of a walk on the listed hops. A hop with no prefactor of its own takes that of r²SCAN's limiting one, and a form with no vibrations of its own takes the entropy of r²SCAN's lowest. The walk's count of parallel paths can be threefold off. The temperatures stand for a working chip, an accelerated test and the hottest step in making its wiring, at zero pressure. The current's force isn't calculated here. Lengths are in Å, volumes in Å³, charges in e and moments in μB. Bader charges are rough, and are left out where the program found their basins unstable.", "search": {"about": "The potential tried the extra atom's hops, alone and in exchange with a neighbour. The defect could have at most two further misplaced atoms or empty sites, within about 5 Å. It sought no saddle over 7 eV. r²SCAN screened the likely hops by single points, and refined the lowest routes by climbing-image elastic bands.", "on the potential": {"forms": 2, "elastic bands": 36}, "in r²SCAN": {"single points": 6, "relaxations": 1, "elastic bands": 1}}, "effective formation energy of its lowest form, eV": {"r²SCAN": 3.6, "PBEsol": 3.58, "RPBE": 3.06, "spread": "0.54 eV, or 16% of their mean size"}, "supercell": [[6.9283, 6.9283, 6.9283], [6.9283, -6.9283, -6.9283], [-6.9283, 6.9283, -6.9283]], "perfect crystal, in r²SCAN": {"Si": {"mean Bader charge": 0.48, "mean Bader volume": 10.6}, "Ni": {"mean Bader charge": -0.16, "mean Bader volume": 10.3}}, "forms, with energies over each method's lowest": [{"form": 1, "energy, eV": {"r²SCAN": 0.0, "PBEsol": 0.0, "RPBE": 0.0}, "in r²SCAN": {"parts": [{"part": "Ni interstitial", "neighbours": {"Ni": "1 at 2.04, 2 at 2.19, 1 at 2.42, 4 at 2.57", "Si": "2 at 2.14"}, "Bader charge": -0.74, "Bader volume": 11.1, "moment": 0.21}], "dumbbell": "Ni and Ni share Ni's site, 2.04 Å apart along about ⟨100⟩.", "other atoms far off any site, with that distance": [["Ni", 1.02]], "structure": {"elements, in order": "Si32Ni97", "positions": [[-3.477, 3.4641, -6.9065], [-3.4771, 3.4642, -3.4859], [-3.4656, 6.9014, -3.4329], [0.0016, -0.0267, -10.3613], [0.0169, -0.0011, -6.9283], [0.0169, -0.0011, -3.464], [0.0016, -0.0268, -0.0312], [0.0013, 3.4641, -6.923], [0.0012, 3.4641, -3.4695], [-0.1177, 3.4642, -0.2398], [0.0169, 6.9295, -3.4641], [0.0016, 6.9552, -0.0312], [0.0131, 10.3924, 0.0218], [3.4641, -3.4641, -6.9195], [3.4641, -3.4641, -3.4729], [3.4473, -0.0011, -6.9283], [3.4473, -0.0012, -3.4641], [3.4626, -0.0268, -0.0312], [3.463, 3.4642, -6.9229], [3.463, 3.4642, -3.4695], [3.582, 3.4642, -0.2398], [3.5819, 3.4642, 3.7039], [3.4473, 6.9295, -3.4641], [3.4627, 6.9552, -0.0312], [3.4626, 6.9552, 3.4953], [6.8107, -3.4641, -3.2247], [6.9298, 0.0269, -3.433], [6.9452, 0.0012, -0.0001], [6.9413, 3.4642, -3.486], [6.9284, 3.4642, 0.0087], [6.9284, 3.4642, 3.4554], [10.3756, 0.0013, 0.0], [-3.4461, 5.2155, -5.1962], [-1.726, 5.1889, -6.9273], [-1.7452, 3.4642, -5.1962], [3.4513, -1.726, -8.6689], [-1.726, 5.189, -3.4652], [-1.7879, 3.4642, -1.7641], [3.4672, 1.7163, -8.6513], [-1.7016, 8.6435, -3.4559], [-1.7321, 6.9283, -1.7321], [-0.0029, 1.7163, -8.6515], [1.7323, 1.7938, -10.4564], [1.7321, 0.0127, -8.6935], [0.0275, 1.779, -5.1961], [1.732, 1.7199, -6.9315], [1.7321, 0.0035, -5.1962], [-0.003, 1.7163, -1.741], [1.7321, 1.7198, -3.4609], [1.7321, 0.0127, -1.6987], [6.816, -5.4931, -5.1962], [1.7322, 1.794, 0.0639], [-5.1961, 6.8862, -5.1963], [0.0275, 5.1493, -5.1963], [1.7321, 5.2084, -6.9315], [1.7321, 3.4642, -5.1962], [-0.003, 5.2121, -1.741], [1.7321, 5.2085, -3.461], [1.7321, 3.4642, -1.7596], [6.8158, -1.4349, -5.1963], [1.7322, 5.1345, 0.0638], [0.7145, 3.4643, 1.7318], [0.0129, 8.6543, -1.7236], [1.7321, 8.6486, -3.4591], [1.7322, 6.9157, -1.6989], [6.9103, 1.7129, -5.1962], [1.7321, 8.6805, 0.0049], [1.732, 6.9704, 1.732], [6.9104, 5.2154, -5.1963], [-5.1961, 5.1761, -6.9234], [1.7322, 10.3924, 1.732], [3.4509, -1.7567, -5.1962], [5.1657, -1.715, -6.9365], [5.2265, -3.464, -5.1963], [3.4514, -1.726, -1.7236], [5.1658, -1.7151, -3.4559], [-1.7877, 3.4641, -8.6284], [3.4367, 1.779, -5.1962], [5.1902, 1.7394, -6.9272], [5.0645, 0.0621, -5.1961], [3.4672, 1.7163, -1.741], [5.1902, 1.7394, -3.4652], [5.1963, 0.0, -1.7321], [3.5766, 1.4348, 1.732], [5.2267, 1.7152, -0.0082], [-1.6003, 6.8663, -5.1962], [3.4367, 5.1494, -5.1962], [5.1902, 5.1889, -6.9272], [5.2094, 3.4642, -5.1962], [3.4672, 5.2121, -1.7411], [5.1903, 5.189, -3.4652], [5.2521, 3.4642, -1.7641], [3.5765, 5.4934, 1.7321], [5.2267, 5.2131, -0.0082], [5.166, 3.4641, 1.7321], [10.3954, -1.7162, -1.7231], [5.2267, 5.2131, 3.4723], [-1.6762, 10.3924, -1.7], [3.4514, 8.6544, -1.7236], [-1.7624, 1.7152, -10.3843], [5.1962, 6.9283, -1.7321], [3.4822, 8.6411, 1.732], [-1.7259, 1.7394, -6.9273], [5.3279, 6.9903, 1.732], [10.3795, 1.726, -1.7405], [-1.726, 1.7394, -3.4652], [5.1962, 6.9283, 5.1962], [6.9253, -1.7163, -1.7232], [8.6603, -1.7936, -3.5281], [1.7321, 3.4642, -8.6329], [6.9412, 1.7261, -1.7406], [8.6604, 1.7522, -3.4691], [8.6603, -0.0126, -1.7653], [6.9416, 1.7569, 1.7321], [8.6603, 1.7203, -0.0051], [1.7321, 6.9248, -5.1962], [6.9412, 5.2023, -1.7406], [1.7321, -1.7521, -10.3974], [8.6604, 3.4642, -1.7152], [6.9416, 5.1715, 1.732], [1.7321, -1.7203, -6.9333], [8.6604, 3.4642, 1.7321], [6.9412, 5.2022, 5.2047], [1.7321, -1.7202, -3.459], [1.7321, 10.3924, -1.7491], [10.3791, 1.7568, 1.732], [5.1658, -5.2131, -6.9365], [5.0647, 6.8663, -5.1963], [2.7501, 3.4641, 1.7321]]}}}], "hops, with energies likewise": [{"hop": 1, "from form": 1, "to form": 1, "moves": ["Ni goes 1.01 Å along about ⟨110⟩", "Ni goes 0.73 Å, from off the sites to Ni's site", "Ni goes 0.73 Å, from Ni's site to off the sites"], "saddle, eV": {"r²SCAN": 0.22, "PBEsol": 0.23, "RPBE": 0.18}, "r²SCAN Vineyard prefactor from form 1, THz": 2.0}], "directions": {"in any direction": {"the hops in one period of r²SCAN's route, each in some orientation and sense": [1, 1], "limiting hop": {"r²SCAN": 1, "PBEsol": 1, "RPBE": 1}, "migration barrier, eV": {"r²SCAN": 0.22, "PBEsol": 0.23, "RPBE": 0.18, "spread": "0.05 eV, or 22% of their mean size"}, "activation energy, with its formation, eV": {"r²SCAN": 3.82, "PBEsol": 3.81, "RPBE": 3.24, "spread": "0.58 eV, or 16% of their mean size"}, "r²SCAN migration volume": 0.6, "rates": {"r²SCAN unstable mode, i THz": 2.2, "r²SCAN Vineyard prefactor from form 1, in the fixed cell, THz": 2.0, "prefactor with thermal expansion, as used, THz": 3.0, "log10 of the passages over one such saddle each way, per second, over the number of defects in the lowest form": {"100 °C": {"r²SCAN": 9.5, "PBEsol": 9.4, "RPBE": 10.0, "spread": 0.6}, "300 °C": {"r²SCAN": 10.6, "PBEsol": 10.5, "RPBE": 10.9, "spread": 0.4}, "400 °C": {"r²SCAN": 10.9, "PBEsol": 10.8, "RPBE": 11.1, "spread": 0.3}}}, "log10 of the defect's own diffusion coefficient at 300 °C, in cm²/s": {"r²SCAN": -4.8, "PBEsol": -4.9, "RPBE": -4.5}, "limiting saddle, in r²SCAN": {"moving atoms": [{"element": "Ni", "off the straight line": 0.08, "neighbours": {"Ni": "2 at 2.10, 2 at 2.30, 2 at 2.49", "Si": "2 at 2.13"}, "Bader charge": -0.74, "Bader volume": 11.3, "moment": 0.29}, {"element": "Ni", "off the straight line": 0.02, "neighbours": {"Ni": "1 at 2.10, 1 at 2.23, 1 at 2.25, 2 at 2.47, 2 at 2.56, 1 at 2.64", "Si": "2 at 2.19"}, "Bader charge": -0.55, "Bader volume": 10.9, "moment": 0.21}, {"element": "Ni", "off the straight line": 0.02, "neighbours": {"Ni": "1 at 2.10, 1 at 2.23, 1 at 2.25, 2 at 2.47, 2 at 2.56, 1 at 2.64", "Si": "2 at 2.19"}, "Bader charge": -0.55, "Bader volume": 10.9, "moment": 0.21}], "structure": {"elements, in order": "Si32Ni97", "positions": [[-3.4755, 3.4538, -6.914], [-3.4756, 3.4538, -3.4785], [-3.4493, 6.9134, -3.4448], [0.0094, -0.0867, -10.2356], [0.0082, -0.0013, -6.9248], [0.0082, -0.0014, -3.4677], [0.0094, -0.0868, -0.1568], [0.0012, 3.4629, -6.9196], [0.0012, 3.463, -3.4728], [-0.0759, 3.5401, -0.2825], [0.0104, 6.9397, -3.4784], [-0.0001, 6.9355, 0.0], [0.005, 10.4037, 0.019], [3.457, -3.464, -6.9283], [3.4569, -3.464, -3.4642], [3.4586, 0.0056, -6.9193], [3.4585, 0.0056, -3.4732], [3.479, -0.0148, -0.0194], [3.4655, 3.456, -6.9248], [3.4655, 3.456, -3.4676], [3.5509, 3.4548, -0.1569], [3.5509, 3.4548, 3.6209], [3.4338, 6.936, -3.4414], [3.4564, 6.9586, -0.0228], [3.4565, 6.9586, 3.4868], [6.8522, -3.3881, -3.1819], [6.9282, 0.0072, -3.4641], [6.9386, 0.0114, 0.0142], [6.9333, 3.4754, -3.4832], [6.917, 3.4591, 0.019], [6.917, 3.4591, 3.445], [10.3621, 0.0077, -0.0228], [-3.4201, 5.1265, -5.1963], [-1.726, 5.1901, -6.9247], [-1.7135, 3.4462, -5.1961], [3.4564, -1.727, -8.6638], [-1.7261, 5.1903, -3.4678], [-1.7781, 3.4666, -1.7626], [3.4636, 1.7214, -8.6639], [-1.7036, 8.6518, -3.4585], [-1.7371, 6.9361, -1.7355], [-0.0003, 1.7244, -8.6349], [1.7131, 1.7512, -10.4419], [1.7428, 0.0006, -8.6639], [0.0186, 1.7568, -5.1962], [1.7419, 1.7223, -6.9277], [1.7099, 0.0079, -5.1962], [-0.0003, 1.7243, -1.7576], [1.7419, 1.7223, -3.4648], [1.7428, 0.0006, -1.7285], [6.8658, -5.9169, -5.1962], [1.713, 1.7511, 0.0494], [-5.0263, 6.8342, -5.1962], [0.0179, 5.1777, -5.1962], [1.7299, 5.2038, -6.9288], [1.7074, 3.4456, -5.1962], [-0.0024, 5.2423, -1.7626], [1.73, 5.2038, -3.4637], [1.7398, 3.4645, -1.7575], [6.8732, -1.6193, -5.1961], [1.734, 5.1662, 0.0319], [0.4116, 3.0526, 1.7319], [0.0057, 8.657, -1.7127], [1.7133, 8.6548, -3.464], [1.7343, 6.9289, -1.7109], [6.9183, 1.7288, -5.1962], [1.7376, 8.6792, -0.0001], [1.7022, 6.9608, 1.7321], [6.9134, 5.2994, -5.1962], [-5.1877, 5.1678, -6.934], [1.7012, 10.3986, 1.7321], [3.4312, -1.6916, -5.1963], [5.1702, -1.706, -6.9397], [5.0834, -3.409, -5.1961], [3.4564, -1.7271, -1.7285], [5.17, -1.7058, -3.4528], [-1.7781, 3.4665, -8.6299], [3.4563, 1.7543, -5.1962], [5.1897, 1.7379, -6.9262], [5.1558, 0.033, -5.1963], [3.4636, 1.7214, -1.7285], [5.1897, 1.7377, -3.4662], [5.1912, 0.0078, -1.7285], [3.5583, 1.5623, 1.732], [5.2246, 1.7237, -0.0057], [-1.6624, 6.8843, -5.1963], [3.4122, 5.0888, -5.1962], [5.1802, 5.1827, -6.9319], [5.2313, 3.4707, -5.1961], [3.4634, 5.2037, -1.7323], [5.1801, 5.1828, -3.4605], [5.2235, 3.4581, -1.748], [3.5506, 5.4652, 1.732], [5.2098, 5.2123, -0.0037], [5.0931, 3.479, 1.7321], [10.3916, -1.7246, -1.7318], [5.2097, 5.2124, 3.4678], [-1.7047, 10.3864, -1.7163], [3.4635, 8.6581, -1.7532], [-1.702, 1.73, -10.4243], [5.1888, 6.9291, -1.7318], [3.4698, 8.6494, 1.732], [-1.7396, 1.7343, -6.9288], [5.3036, 6.9802, 1.732], [10.3918, 1.7299, -1.7108], [-1.7396, 1.7341, -3.4637], [5.1887, 6.9291, 5.196], [6.9259, -1.686, -1.7017], [8.6624, -1.7621, -3.496], [1.7398, 3.4645, -8.6349], [6.934, 1.7288, -1.7515], [8.6659, 1.7509, -3.464], [8.6626, 0.0007, -1.7533], [6.9221, 1.763, 1.7321], [8.6415, 1.7266, -0.0002], [1.7431, 6.9226, -5.1962], [6.9343, 5.169, -1.7163], [1.7406, -1.7604, -10.3867], [8.6637, 3.4584, -1.7127], [6.9218, 5.1611, 1.7321], [1.7264, -1.7255, -6.9262], [8.6636, 3.4741, 1.7321], [6.9343, 5.169, 5.1803], [1.7265, -1.7255, -3.4662], [1.7354, 10.3867, -1.7515], [10.3599, 1.762, 1.732], [5.2263, -5.198, -6.8964], [4.9273, 6.8419, -5.1963], [2.4528, 3.5267, 1.732]]}}}}, "for reference, copper's vacancy, calculated alike": {"migration barrier, eV": {"r²SCAN": 0.81, "PBEsol": 0.82, "RPBE": 0.69}, "activation energy, with its formation, eV": {"r²SCAN": 1.96, "PBEsol": 2.07, "RPBE": 1.68}}, "doubts": ["Some of these results are doubtful; see the notes after them."], "notes_on_the_results": {"doubts": ["The search found other magnetic states, lower by up to 0.05 eV in r²SCAN. Their energies are used, but their structures weren't relaxed again. r²SCAN tends to overstate metals' magnetism.", "Among the single defects, which set the chemical potentials: The search found other magnetic states, lower by up to 0.41 eV in r²SCAN and 0.11 eV in RPBE. Their energies are used, but their structures weren't relaxed again. r²SCAN tends to overstate metals' magnetism."]}, "run_times": ["r²SCAN relaxation of the crystal, and its stresses in each functional, in our DFT code (4 atoms): 40 s on 16 vCPUs (AMD EPYC).", "r²SCAN relaxation in our DFT code (128 atoms): 12 s on 16 vCPUs (AMD EPYC).", "r²SCAN single point, with a search for lower electronic states, in our DFT code (128 atoms): 2,692 s on 16 vCPUs (AMD EPYC).", "PBEsol single point, with a search for lower electronic states, in our DFT code, 3 runs (128 to 129 atoms): 18 to 27 s each on one H200.", "RPBE single point, with a search for lower electronic states, in our DFT code, 3 runs (128 to 129 atoms): 16 to 26 s each on one H200.", "r²SCAN vibrations in our DFT code, 4 runs (128 to 129 atoms): 13 to 330 s each on one H200.", "search for forms and paths on a learned potential (129 atoms): 1,017 s on 16 vCPUs (AMD EPYC).", "r²SCAN single points on proposed structures in our DFT code (129 atoms): 19 s on one H200.", "r²SCAN relaxation in our DFT code (129 atoms): 12 s on one H200.", "r²SCAN climbing-image elastic band in our DFT code (129 atoms): 37 s on one H200.", "r²SCAN single point, with a search for lower electronic states, in our DFT code, 2 runs (129 atoms): 49 to 53 s each on one H200."]}